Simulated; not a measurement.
{"material": "amorphous Ge₂₃Te₄₂.₄Se₃₄.₆", "family": "chalcogenide glasses", "design": {"Ge": 23, "As": 0, "Sb": 0, "Si": 0, "Ga": 0, "chalcogens": {"Te": 55, "Se": 45}}, "nominal_atomic_percent": {"Ge": 23, "Te": 42.35, "Se": 34.65}, "method": "One small cell of this glass, which a learned potential quenched from the melt. r²SCAN-D3 in the DFT code relaxed the atoms without spin, in a cell whose volume the potential had set, and HSE06 was run on the result. A gap lies between a cell's highest filled and lowest empty levels at Γ. The gap without tail states leaves about four orbitals per hundred atoms out of each band. The formation energy is from the elements' crystals, with no correction. The quench is many orders of magnitude faster than any real melt's, and the glass has no hydrogen or pores, so a deposited film may be denser or lighter. This composition may crystallise or unmix when it is really melted. In tests r²SCAN-D3 lowered the potential's resting cells by 20 to 75 meV/atom, so the potential's structures are approximate.", "check_against_measurements": "None of these values has been checked against measurements.", "atoms_in_the_cell": {"Ge": 18, "Se": 27, "Te": 33}, "shows_crystalline_order": false, "formation_energy_ev_per_atom": -0.052, "r2scan_gap_ev": 0.722, "r2scan_gap_without_tail_states_ev": 1.305, "hse06_gap_ev": 1.145, "hse06_gap_without_tail_states_ev": 1.775, "relaxation": {"converged": true, "steps": 10, "energy_change_ev": -1.683, "largest_force_left_ev_per_angstrom": 0.044}, "structure_from_the_learned_potential": {"cubic_cell_side_angstrom": 13.88, "positions_angstrom": {"Ge": [[1.494, 4.014, 11.162], [6.906, 6.45, 4.369], [6.145, 2.903, 4.711], [13.471, 7.685, 10.617], [13.736, 6.189, 3.417], [8.016, 2.526, 11.462], [8.36, 0.538, 8.573], [11.814, 12.046, 4.021], [13.518, 1.542, 12.91], [12.821, 10.443, 9.438], [10.864, 2.648, 7.267], [9.584, 11.369, 1.386], [11.622, 13.079, 8.284], [4.253, 2.33, 11.462], [9.205, 9.57, 4.423], [1.043, 9.15, 3.388], [5.335, 0.646, 6.647], [6.4, 10.079, 2.274]], "Se": [[4.733, 3.372, 2.865], [6.14, 13.555, 8.629], [0.386, 9.859, 11.224], [11.018, 11.776, 10.174], [7.148, 10.801, 4.425], [6.929, 0.655, 4.872], [8.55, 2.799, 7.852], [0.063, 7.856, 5.13], [8.017, 7.542, 11.776], [9.787, 12.967, 3.119], [2.527, 2.332, 9.805], [7.398, 11.314, 0.481], [6.098, 3.244, 10.241], [8.929, 0.4, 10.871], [9.781, 4.136, 11.125], [11.438, 6.093, 2.803], [13.108, 3.577, 11.709], [10.045, 9.172, 2.216], [3.173, 9.911, 4.17], [8.03, 4.315, 4.449], [12.227, 1.422, 8.825], [9.599, 13.076, 7.029], [12.206, 8.288, 8.678], [11.071, 12.071, 13.529], [11.128, 10.394, 5.597], [13.595, 11.839, 7.691], [4.888, 2.979, 6.728]], "Te": [[8.606, 7.584, 5.969], [2.422, 12.599, 12.924], [11.812, 5.086, 7.317], [2.45, 9.192, 7.592], [6.606, 7.469, 1.966], [7.372, 2.311, 0.091], [3.932, 10.918, 1.96], [13.585, 11.124, 2.323], [10.176, 8.906, 12.29], [4.838, 13.865, 12.469], [4.751, 7.625, 7.555], [4.57, 0.886, 2.213], [8.616, 5.998, 9.831], [1.276, 2.224, 0.909], [10.929, 2.079, 4.714], [5.284, 9.766, 10.748], [4.424, 6.246, 5.217], [5.152, 6.1, 12.421], [12.983, 0.305, 5.034], [11.302, 0.752, 0.193], [11.255, 3.893, 1.402], [3.519, 11.177, 9.167], [0.486, 13.609, 11.232], [0.506, 4.261, 6.869], [3.719, 8.417, 12.601], [1.372, 7.271, 1.588], [3.144, 4.063, 13.337], [2.382, 0.427, 3.891], [0.779, 3.877, 4.153], [1.612, 6.233, 9.83], [11.954, 6.83, 12.552], [8.665, 4.644, 0.753], [3.187, 13.147, 6.248]]}}, "structure_relaxed_by_dft": {"cubic_cell_side_angstrom": 13.88, "positions_angstrom": {"Ge": [[1.434, 4.013, 11.172], [7.003, 6.694, 4.449], [6.188, 3.074, 4.593], [13.407, 7.488, 10.652], [13.734, 6.178, 3.24], [8.005, 2.533, 11.472], [8.343, 0.606, 8.508], [11.89, 12.077, 3.875], [13.487, 1.48, 13.056], [12.75, 10.319, 9.521], [10.93, 2.608, 7.297], [9.496, 11.422, 1.41], [11.546, 12.991, 8.351], [4.286, 2.229, 11.531], [9.256, 9.678, 4.39], [0.899, 9.183, 3.168], [5.331, 0.781, 6.419], [6.318, 10.013, 2.346]], "Se": [[4.912, 3.328, 2.595], [6.127, 13.681, 8.405], [0.295, 9.678, 11.295], [10.962, 11.677, 10.246], [7.088, 10.729, 4.472], [7.087, 0.899, 4.81], [8.593, 2.838, 7.766], [13.814, 7.879, 4.914], [8.252, 7.663, 11.873], [9.795, 13.0, 3.159], [2.55, 2.343, 9.896], [7.277, 11.341, 0.574], [6.048, 3.27, 10.296], [8.744, 0.353, 10.854], [9.758, 4.096, 11.081], [11.354, 5.976, 3.07], [13.085, 3.454, 11.682], [9.905, 9.188, 2.151], [2.874, 10.064, 4.179], [8.018, 4.542, 4.638], [12.187, 1.326, 8.866], [9.527, 12.974, 7.097], [12.14, 8.185, 8.739], [10.824, 12.265, 13.491], [11.157, 10.522, 5.536], [13.536, 11.76, 7.777], [4.797, 3.101, 6.526]], "Te": [[8.941, 7.636, 5.89], [2.488, 12.729, 13.183], [11.905, 5.006, 7.398], [2.603, 8.958, 7.813], [6.368, 7.412, 1.962], [7.448, 2.35, 0.132], [3.943, 11.052, 2.101], [13.356, 11.014, 1.959], [10.513, 8.818, 12.425], [4.808, 13.557, 11.92], [4.736, 7.2, 7.965], [4.617, 0.847, 2.097], [8.693, 6.098, 9.958], [1.23, 2.323, 0.943], [11.16, 2.006, 4.76], [5.254, 9.988, 10.975], [4.563, 6.553, 5.327], [5.054, 6.002, 11.913], [13.117, 0.171, 5.082], [11.352, 0.795, 0.558], [11.131, 4.043, 1.379], [3.43, 11.146, 9.292], [0.365, 13.285, 11.631], [0.653, 4.541, 6.73], [4.209, 8.443, 13.016], [1.246, 7.365, 1.346], [3.189, 4.134, 13.264], [2.366, 0.428, 3.621], [0.807, 3.907, 4.054], [1.643, 6.208, 9.853], [12.006, 6.543, 12.639], [8.492, 4.768, 0.703], [3.445, 13.012, 5.857]]}}, "run_times": ["a learned potential's quench at 0.5 K/ps in LAMMPS, 4 melts to a run, 4 runs (399 to 401 atoms): 4,715 to 5,118 s each on 4 vCPUs (AMD EPYC).", "a learned potential's quench of 6 small cells in LAMMPS (78 atoms): 187 s on 4 vCPUs (AMD EPYC).", "r²SCAN-D3 relaxation, 6 runs (78 to 81 atoms): 184 to 963 s each on 16 vCPUs (Intel Xeon).", "r²SCAN-D3 single point, 6 runs (78 to 81 atoms): 12 to 25 s each on 16 vCPUs (AMD EPYC, Intel Xeon).", "HSE06 single point, 6 runs (78 to 81 atoms): 45 to 85 s each on 16 vCPUs (Intel Xeon)."]}